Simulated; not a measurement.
{"property": "segregation of a dopant, solute or vacancy to a planar fault", "host": "GaAs", "host_structure": "zinc-blende", "fault": "intrinsic stacking fault on (1 1 1)", "guest": "Ti on a site of Ga, at a charge of +1", "series": ["Guests on sites of Ga at the intrinsic stacking fault on (1 1 1) in zinc-blende GaAs"], "definition": "A segregation energy is that of the cell with the guest at a site, less that with it at the reference, 12.7 Å from the fault's middle. A negative one means that the fault binds the guest. The cell has a uniform background of opposite charge, and no free carriers. The record is for this charge alone, which needn't be the stable one. The fault is polar: in r²SCAN an electron's potential energy steps by +0.002 eV across it, as the height rises towards the cation face. So a positive guest lies 0.002 eV higher anywhere below the fault, until free carriers screen the step. Its energies are shifted to count from the crystal on the other side, with the repeated cell's own field taken out. Every method takes r²SCAN's step, so they agree more than they otherwise would. ", "method": "r²SCAN in VASP 6.6.1, with plane waves and PAW, in a fixed periodic cell of 192 sites, in which the faults lie 26 Å apart and the guest 13.9 Å from its images. The learned potential PET-MAD, which knows no charge, relaxed 20 starts, with the guest or its neighbours pushed off each site. r²SCAN relaxed every atom, from each ideal site, shaken and without symmetry. It took the PAW files As, Ga and Ti_sv, and our own optimiser moved the atoms. Any Bader charges are critic2's, on VASP's grid, and any moments are within the PAW spheres. The plane waves had a cutoff of 350 eV, with Gaussian smearing of 0.01 eV, and energies are taken to zero width. The k-mesh was 2×2×1, shifted off Γ. Each final structure was run with and without spin, unless it had closed shells and a gap of over 0.4 eV, and the lower state kept. HSE06 and PBEsol repeated the main sites as single points on r²SCAN's structures, at 350 and 350 eV. The structures were scaled by 1.002 for PBEsol, which brings the pure host to that functional's own volume. HSE06 began from r²SCAN's spin, at the one k-point (¼, ¼, ¼) and with a coarser grid for the orbitals, and its energies add r²SCAN's change from those to its own mesh and grid. There is no spin–orbit coupling, and no vibration or temperature. Neighbours are listed out to 3.00 Å, or to 1.22 times the nearest one's distance if that is more. The clean fault's and the perfect crystal's values are from smaller cells, with their own meshes and cutoffs. VASP's warning BRMIX is harmless where it comes from starting a charged cell with neutral atoms' densities.", "known_errors": "No segregation energy has been checked against a measurement. Wider or longer cells moved ten guests' energies by 0.003 eV (3%) on average, and at most by 0.019. A search with about three times the starts, and harder shakes, changed one of 32 cases drawn at random by over 0.01 eV: an interstitial H, by 0.08. None of those guests had a lone pair. Any checks and tests that are quoted were made in another program, our DFT code, on like cells. On 33 cases in semiconductors, the two programs' segregation energies differed on average by 0.005 eV (2%) in r²SCAN and 0.004 (2%) in HSE06, and at most by 0.04 of 1.5 eV.", "segregation_energy_on_the_site_nearest_the_fault's_middle_eV": {"r2SCAN": -0.106, "HSE06": -0.094, "PBEsol": -0.117}, "agreement": "The methods agree on the sign. They span 0.023, or 22% of their mean size.", "sites": [{"height_ang": 0.41, "segregation_energy_eV": {"r2SCAN": -0.106, "HSE06": -0.094, "PBEsol": -0.117}, "r2SCAN": {"without_the_guest": {"stacking": "hexagonal", "neighbours_ang": "3 As at 2.459, 1 As at 2.467"}, "neighbours_ang": "1 As at 2.476, 3 As at 2.482", "move_off_the_site_ang": 0.02, "bader_charge_e": 1.5, "gap_on_a_mesh_that_misses_the_band_edges_eV": 0.87}}, {"height_ang": -2.88, "segregation_energy_eV": {"r2SCAN": -0.075, "HSE06": -0.069, "PBEsol": -0.088}, "r2SCAN": {"without_the_guest": {"stacking": "hexagonal", "neighbours_ang": "3 As at 2.458, 1 As at 2.467"}, "neighbours_ang": "1 As at 2.466, 3 As at 2.480", "move_off_the_site_ang": 0.02, "bader_charge_e": 1.5, "gap_on_a_mesh_that_misses_the_band_edges_eV": 0.86}}, {"height_ang": 3.7, "segregation_energy_eV": {"r2SCAN": -0.041}, "r2SCAN": {"without_the_guest": {"stacking": "cubic", "neighbours_ang": "4 As at 2.457"}, "neighbours_ang": "3 As at 2.479, 1 As at 2.483", "move_off_the_site_ang": 0.04, "bader_charge_e": 1.5, "gap_on_a_mesh_that_misses_the_band_edges_eV": 0.8}}, {"height_ang": 10.25, "segregation_energy_eV": {"r2SCAN": 0.001}, "r2SCAN": {"without_the_guest": {"stacking": "cubic", "neighbours_ang": "4 As at 2.456"}, "neighbours_ang": "4 As at 2.478", "move_off_the_site_ang": 0.01, "bader_charge_e": 1.5, "gap_on_a_mesh_that_misses_the_band_edges_eV": 0.74}}, {"height_ang": -12.71, "role": "the reference", "stands_at_eV": 0.002, "r2SCAN": {"without_the_guest": {"stacking": "cubic", "neighbours_ang": "4 As at 2.456"}, "neighbours_ang": "4 As at 2.478", "move_off_the_site_ang": 0.01, "bader_charge_e": 1.5, "gap_on_a_mesh_that_misses_the_band_edges_eV": 0.74}}], "clean_fault_r2SCAN": {"energy_mJ_per_m2": 51.6, "expansion_along_the_normal_ang": 0.034, "volume_for_each_site_ang3": 22.84}, "perfect_crystal_r2SCAN": {"space_group": "F-43m (216)", "unstrained_cell_to_which_the_indices_refer": {"a_ang": 5.672, "b_ang": 5.672, "c_ang": 5.672, "alpha": 90.0, "beta": 90.0, "gamma": 90.0}, "bulk_modulus_at_fixed_shape_and_sites_GPa": 74, "unstrained_gap_on_its_own_denser_mesh_eV": 0.98}, "structures_r2SCAN": {"about": "The atoms are those nearest the guest, in Å from it, with z along the fault's normal.", "cell_ang": [[12.032, -6.947, 0.0], [0.0, 13.893, 0.0], [0.0, 0.0, 26.231]], "at_a_height_of_0.41_ang": ["Ti 0.000 0.000 0.000", "As 0.003 0.001 2.476", "As -2.031 -1.173 -0.811", "As 0.002 2.346 -0.811", "As 2.033 -1.172 -0.811", "Ga -2.013 -1.164 -3.306", "Ga 0.003 2.329 -3.305", "Ga -4.043 0.018 0.041", "Ga 2.019 -1.163 -3.306", "Ga -2.005 -3.512 0.041", "Ga -2.036 3.496 0.040", "Ga 2.040 3.495 0.040", "Ga 2.010 -3.512 0.040", "Ga 4.048 0.018 0.040", "Ga -2.029 -1.173 3.325", "Ga 0.003 2.348 3.325", "Ga 2.036 -1.173 3.325", "As 0.002 0.000 -4.100"], "at_the_reference": ["Ti 0.000 0.000 0.000", "As 0.000 0.001 2.475", "As -0.001 -2.335 -0.829", "As -2.022 1.168 -0.829", "As 2.023 1.169 -0.828", "Ga 4.041 -0.017 0.013", "Ga -2.037 -3.491 0.013", "Ga 2.036 -3.490 0.013", "Ga -4.041 -0.017 0.013", "Ga 2.005 3.510 0.013", "Ga -2.005 3.509 0.013", "Ga -2.035 -1.174 3.293", "Ga 2.036 -1.174 3.293", "Ga 0.001 2.351 3.293", "Ga -2.006 1.159 -3.318", "Ga 2.007 1.159 -3.319", "Ga 0.000 -2.317 -3.319"]}, "run_times": ["r²SCAN relaxation of the perfect crystal, in VASP (2 atoms): 119 s on 16 vCPUs (AMD EPYC).", "r²SCAN relaxation of a fault, with single points of it and of the perfect crystal, in VASP, 2 runs (16 to 28 atoms): 490 to 1,175 s each on 32 vCPUs (AMD EPYC).", "a search of a guest's sites and forms on the learned potential PET-MAD (192 atoms): 97 s on 16 vCPUs (AMD EPYC).", "r²SCAN runs of the wide cell without a guest, in VASP, 2 runs (192 atoms): 462 to 1,644 s each on 32 vCPUs (AMD EPYC, Intel Xeon).", "r²SCAN relaxation and single point of a guest at one site, in VASP, 5 runs (192 atoms): 1,918 to 3,099 s each on 32 vCPUs (AMD EPYC, Intel Xeon).", "HSE06 single points on r²SCAN's structures, in VASP, 3 runs (192 atoms): 3,070 to 4,048 s each on 32 vCPUs (AMD EPYC).", "PBEsol search for the perfect crystal's volume, in VASP (2 atoms): 22 s on 16 vCPUs (Intel Xeon).", "PBEsol single points on r²SCAN's structures, in VASP, 3 runs (192 atoms): 466 to 615 s each on 32 vCPUs (AMD EPYC, Intel Xeon)."]}